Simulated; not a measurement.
{"formula": "RuPd8", "space_group": "I4/mmm", "property": "plasma frequency and Fermi velocity", "method": {"name": "r²SCAN", "program": "The DFT code and BoltzTraP2 26.3.1", "known_error": "In our tests on 28 metals, its plasma frequencies missed the measured ones by 13% in the median and were mostly too high, most of all in the magnets Fe and FeSn, at 1.7 and 2.6 times the measured."}, "notes": ["BoltzTraP2 interpolated the bands from 2418 irreducible k-points. The sums over the Fermi surface are at 300 K, without spin–orbit coupling. The plasma frequency is Drude's, unscreened. All electrons are taken to have one mean free path λ, which isn't calculated. Correlations that make electrons heavier are left out.", "These are the figures of the magnetic order that is given, and can change much with that order.", "The remaining notes are on the crystal's structure and ground state.", "r²SCAN can give a metal moments that are too large, or that the real one lacks, and can choose the wrong order."], "caution": "The crystal's structure or ground state is in some doubt; see the notes after the results.", "values": {"plasma_frequency_eV": 5.65, "rms_fermi_velocity_1e5_m_per_s": 4.5, "resistivity_times_mean_free_path_1e-16_ohm_m2": 9.23, "lowest_plasma_frequency_eV": 5.6, "highest_plasma_frequency_eV": 5.75, "resistivity_times_mean_free_path_along_best_axis_1e-16_ohm_m2": 8.76, "resistivity_times_mean_free_path_along_worst_axis_1e-16_ohm_m2": 9.49, "spin_polarisation_of_current_percent": 34}, "structure": {"cell": {"a": 8.308, "c": 3.902}, "sites": [["Ru", "2a", 0, 0, 0], ["Pd", "8h", 0.3357, 0.3357, 0], ["Pd", "8i", 0.3314, 0, 0]], "relaxed_in": "r²SCAN", "starting_structure": "a guess, made by putting other elements into a structure that a learned potential had relaxed, and scaling its cell"}, "ground_state": {"method": "r²SCAN", "program": "dft", "energy_above_hull_meV_per_atom": 36, "magnetic_order": "ferromagnetic"}, "notes_on_the_results": {"notes": ["The plasma frequency is 5.60 eV in the ab plane and 5.75 along c, with a root mean square of 5.65.", "The resistivity times λ is 9.49 × 10⁻¹⁶ Ω m² in the ab plane and 8.76 along c, with a harmonic mean of 9.23.", "The mean plasma frequency is 4.62 eV for the majority spin and 3.26 eV for the minority spin, which add in squares. In these sums the two spins have 0.19 and 0.71 states per eV and atom, with root-mean-square velocities of 7.93 and 2.92 × 10⁵ m/s. With one relaxation time, the current's spin polarisation is 34%, in favour of the majority spin.", "The remaining notes are on the crystal's structure and ground state.", "The ground state leaves out spin–orbit coupling, which is strong on Ru, and can change or remove the moments, and with them the order and any gap."]}, "run_times": {"this_property": ["r²SCAN single point with band energies, 16 runs (9 atoms, 648 k-points, spin-polarised): from 15 s (bands at 78 k-points) to 40 s (bands at 320 k-points) on 16 vCPUs (AMD EPYC), summing to 6.5 min.", "BoltzTraP2, band interpolation and Boltzmann transport, 5 runs (9 atoms, 19 bands): from 41 s (78 irreducible k-points) to 73 s (2,418 irreducible k-points) on 4 vCPUs (Intel Xeon), summing to 4.0 min.", "Together these used 2.0 vCPU-hours."]}}